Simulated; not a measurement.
{"formula": "Ti2Zn5Al", "space_group": "Pbam", "property": "plasma frequency and Fermi velocity", "method": {"name": "r²SCAN", "program": "The DFT code and BoltzTraP2 26.3.1", "known_error": "In our tests on 28 metals, its plasma frequencies missed the measured ones by 13% in the median and were mostly too high, most of all in the magnets Fe and FeSn, at 1.7 and 2.6 times the measured."}, "notes": ["BoltzTraP2 interpolated the bands from 1044 irreducible k-points. The sums over the Fermi surface are at 300 K, without spin–orbit coupling. The plasma frequency is Drude's, unscreened. All electrons are taken to have one mean free path λ, which isn't calculated. Correlations that make electrons heavier are left out."], "values": {"plasma_frequency_eV": 3.91, "rms_fermi_velocity_1e5_m_per_s": 4.21, "resistivity_times_mean_free_path_1e-16_ohm_m2": 15.3, "lowest_plasma_frequency_eV": 3.7, "highest_plasma_frequency_eV": 4.11, "resistivity_times_mean_free_path_along_best_axis_1e-16_ohm_m2": 13.6, "resistivity_times_mean_free_path_along_worst_axis_1e-16_ohm_m2": 16.4}, "structure": {"cell": {"a": 5.505, "b": 11.011, "c": 3.869}, "sites": [["Ti", "4g", 0.2428, 0.3766, 0], ["Zn", "2b", 0, 0, 0.5], ["Zn", "4g", 0.243, 0.1264, 0], ["Zn", "4h", 0.0047, 0.7513, 0.5], ["Al", "2d", 0, 0.5, 0.5]], "relaxed_in": "r²SCAN", "starting_structure": "a guess, made by putting other elements into another crystal's structure, and relaxing or resizing it with learned potentials"}, "ground_state": {"method": "r²SCAN", "program": "dft", "energy_above_hull_meV_per_atom": 0, "magnetic_order": "none"}, "notes_on_the_results": {"notes": ["The plasma frequency is 4.11 eV along c, 3.90 along b and 3.70 along a, with a root mean square of 3.91. On their own k-mesh, these sums have 0.48 states per eV and atom at the Fermi level.", "The resistivity times λ is 13.6 × 10⁻¹⁶ Ω m² along c, 16.1 along b and 16.4 along a, with a harmonic mean of 15.3."]}, "run_times": {"this_property": ["r²SCAN single point with band energies, 7 runs (16 atoms, 180 k-points): from 12 s (bands at 64 k-points) to 49 s (bands at 1,044 k-points) on 16 vCPUs (AMD EPYC), summing to 2.8 min.", "BoltzTraP2, band interpolation and Boltzmann transport, 4 runs (16 atoms, 11 bands): from 5 s (64 irreducible k-points) to 10 s (1,044 irreducible k-points) on 4 vCPUs (AMD EPYC), summing to 32 s.", "Together these used 47 vCPU-minutes."]}}